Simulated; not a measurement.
{"formula": "Gd3Mg3PtGe2", "space_group": "P-62m", "property": "magnetic ground state among collinear orders", "method": {"name": "r²SCAN", "program": "dft", "known_error": "On compounds whose moments are Gd's in our tests, it told rightly whether a magnet has a net moment or is an antiferromagnet in 74 of 88, and gave a net moment to 14 of the 68 antiferromagnets. Its competing phases and elements may have used any of our builds. Put on one zero, their energies agreed within 0.13 meV per atom in nine of ten, but about one magnetic run in fifty ended in another state."}, "notes": ["The moments are spins alone, and a site's is that within a sphere whose radius is about 0.4 of its atom's shortest bond.", "The values with spin–orbit coupling rest on a further run, with no atom moved and the spins started along c. All the others leave it out.", "r²SCAN can choose the wrong magnetic order in a metal."], "caution": "Some of these results are doubtful; see the notes after them.", "values": {"magnetic_order": "antiferromagnetic", "kind_of_order_is_decided_in_this_method": true, "net_moment_μB_per_formula_unit": 0.0, "site_moments_μB": {"Gd": [7.13, -7.13], "Ge": [0.08, -0.08, 0.04, -0.04]}, "with_spin_orbit": {"sizes_of_spin_moments_μB": {"Gd": 7.1}}, "without_it_on_the_same_k_points": {"sizes_of_spin_moments_μB": {"Gd": 7.13}}, "list_of_orders": [{"order": "the ground state's order (spins opposed in 1/3 of the Gd–Gd pairs at 3.81 Å, none at 4.31 Å and 2/3 at 5.21 Å)", "energy_meV_per_magnetic_atom": -7.5}, {"order": "parallel spins", "energy_meV_per_magnetic_atom": 0}, {"order": "spins opposed in 1/3 of the Gd–Gd pairs at 3.81 Å, all at 4.31 Å and 2/3 at 5.21 Å", "energy_meV_per_magnetic_atom": 0.3}, {"order": "spins opposed in 2/3 of the Gd–Gd pairs at 3.81 Å, none at 4.31 Å and none at 5.21 Å", "energy_meV_per_magnetic_atom": 2.6}]}, "structure": {"cell": {"a": 7.301, "c": 4.299}, "sites": [["Gd", "3f", 0.4127, 0, 0], ["Mg", "3g", 0.7615, 0, 0.5], ["Pt", "1a", 0, 0, 0], ["Ge", "2d", "1/3", "2/3", 0.5]], "relaxed_in": "r²SCAN", "starting_structure": "a guess, made by putting other elements into another crystal's structure, and relaxing or resizing it with learned potentials"}, "ground_state": {"method": "r²SCAN", "program": "dft", "energy_above_hull_meV_per_atom": 0}, "notes_on_the_results": {"notes": ["By their coarse meshes of k-points, the list's energies can be several meV off.", "Spins are opposed in 1/3 of the Gd–Gd pairs at 3.81 Å and in none at 4.30 Å. The spins form (100) layers 1.1 to 2.6 Å apart, three up and three down.", "This is the lowest state found from nine collinear starts. The list's distances and energies, per Gd, are from rougher runs with fewer k-points, on the structure relaxed from parallel spins. With the two compared states relaxed and with the full k-points, this state lies 11.0 meV per Gd below parallel spins. The list leaves out further states, from +2.7 up.", "In its magnetic order, a distortion shifts atoms by up to 0.01 Å, which is averaged out in the structure that is given."]}}